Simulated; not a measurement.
{"formula": "Al2GeSe4", "space_group": "Cccm", "property": "Bader charges", "method": {"name": "r²SCAN, with Bader's analysis of the density", "program": "our DFT code", "known_error": "In our tests on over 100 crystals, our DFT code's and VASP's mean charges of an element differed by 0.01 e in the median, and by about 0.3 e at most, in perchlorates, where our DFT code's match a calculation with all the electrons."}, "notes": ["A Bader charge is not an oxidation state: in a salt it's usually smaller, and in an alloy it also counts how the atoms share the space.", "Our own script averages the atoms' charges, and gives any maximum of the density on a bond between two like atoms of a non-metal or metalloid to those atoms.", "The remaining notes are on the crystal's structure and ground state.", "The gap in r²SCAN is typically 20 to 30% too narrow, by our tests."], "values": {"mean_charges_e": {"Al": 2.22, "Ge": 0.85, "Se": -1.32}, "mean_basin_volumes_Å3": {"Al": 6.0, "Ge": 20.9, "Se": 33.6}}, "structure": {"cell": {"a": 6.233, "b": 10.44, "c": 10.396}, "sites": [["Al", "8l", 0.0016, 0.2633, 0], ["Ge", "4a", 0, 0, 0.25], ["Se", "8k", 0.25, 0.25, 0.1757], ["Se", "8l", 0.2282, 0.9239, 0]], "relaxed_in": "r²SCAN", "starting_structure": "a guess, made by putting other elements into another crystal's structure, and relaxing or resizing it with learned potentials"}, "ground_state": {"method": "r²SCAN", "program": "our DFT code", "energy_above_hull_meV_per_atom": 119, "magnetic_order": "none"}, "run_times": {"this_property": ["Our DFT code, r²SCAN single point with Bader charges (14 atoms, 108 k-points): 29 s on 4 vCPUs (AMD EPYC)."]}}